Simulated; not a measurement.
{"material": "I4/mcm TlInSe₂(110) on P6₃/mmc ScAl₃C₃(0001)", "family": "junctions of semiconductors and insulators", "design": {"substrate": "ScAl3C3", "film": "TlInSe2", "fit": 1}, "method": "One abrupt interface between two stoichiometric slabs in vacuum, at 0 K, with the film strained to the substrate. Indices are on the axes of each space group's standard setting. Each crystal was relaxed beforehand in r²SCAN+rVV10 in VASP. The learned potential PET-MAD ranked its faces and endings, and with D3 chose the arrangement, and but for magnetic metals and some other magnets set the film's thinning and inner displacements and each slab's far face, which DFT holds as they are. r²SCAN+rVV10 in our DFT code (PAW, 480 eV, dipole correction) relaxed up to 6 Å on each side of the interface, and the same atoms of each slab alone, for up to three pairs of endings. The values are those of the pair with the highest work of separation less the cost of its two cuts, which is the potential's less what the bare slabs gain in DFT. Band edges are those of the unstrained bulk crystals in HSE06, plus any spin–orbit shift, lined up by the atoms' potentials in each slab's middle, and followed to the interface along any field there. The spin–orbit shifts of TlInSe₂ are HSE06's own, on that build. They're how far the whole zone's edges move, against the mean potential, when the coupling is turned on.", "check_against_measurements": {"summary": "The valence offsets were compared with published measurements on 103 pairs, whatever face was measured, and the conduction offsets on 40, many of them derived from measured gaps. They were 0.91 and 0.93 eV off (root mean square). Half of the valence offsets were within 0.38 eV, but 19 missed by over 1 eV, and the worst by 3.9 eV. Sorted afterwards, those with a face that is said to be made neutral by a partly filled plane, or with a warning of a field, did no better than predicting no change, and those with a gap of over 6 eV were about 1.2 eV off. The work and the dipole are unchecked. About a fifth of the library was added after this comparison: most of its magnets, ordered alloys and semimetals, every crystal of over 24 atoms, and those with Pr, Nd or a noble gas.", "properties": {"valence offset": {"bar": "missed, with a mean error in a change of 0.92 eV, against a bar of 0.35 and 1.76 for predicting no change", "least_change_taken_as_resolved": "0.95 eV"}, "conduction offset": {"bar": "missed, with a mean error in a change of 0.70 eV, against a bar of 0.35 and 1.42 for predicting no change", "least_change_taken_as_resolved": "0.95 eV"}}}, "warnings": ["Nothing tests how far the two crystals would react in time, or whether this interface could be grown. Other faces, endings or oxygen contents can give very different values."], "caution": "Some of these results are doubtful; see the notes after them.", "substrate": {"formula": "ScAl3C3", "space_group": "P6_3/mmc", "lattice_lengths_A": [3.342, 3.342, 16.691], "face": "(0001)", "cells_in_the_ending": 2, "outer_planes_before_relaxing": "Sc, C₂ at 1.5 Å, Al₂ at 2.2 Å", "on_the_relaxed_bare_face": "each element's outermost atom lies at a depth of 0.0 Å for Sc, 1.0 Å for C and 1.7 Å for Al", "hse06_gap_eV": 0.73, "r2scan_rvv10_gap_without_spin_orbit_coupling_eV": 0.26, "spin_orbit_coupling_included": false, "bare_ionisation_energy_eV": 2.17, "bare_electron_affinity_eV": 1.44}, "film": {"formula": "TlInSe2", "space_group": "I4/mcm", "lattice_lengths_A": [8.07, 8.07, 6.866], "face": "(110)", "cells_in_the_ending": 1, "outer_planes_before_relaxing": "Tl, Se at 0.9 Å, In₂Se₂ at 2.9 Å (the cut goes through a plane of Tl₂, and leaves it partly filled, with Tl)", "on_the_relaxed_bare_face": "each element's outermost atom lies at a depth of 0.0 Å for Tl, 0.5 Å for Se and 2.5 Å for In", "note": "The lattice lengths are the unstrained crystal's, and the bare levels the strained film's.", "hse06_gap_eV": 0.9, "r2scan_rvv10_gap_without_spin_orbit_coupling_eV": 0.93, "spin_orbit_coupling_included": true, "bare_ionisation_energy_eV": 4.53, "bare_electron_affinity_eV": 3.63}, "fit": "1 cell of TlInSe₂(110) on 4 of ScAl₃C₃(0001), with [001] along [11-20], in 38.7 Å² and 116 atoms; the film is strained by +1.5% and −2.6% in the plane and +0.7% along its normal", "values": {"valence_offset_eV": null, "conduction_offset_eV": null, "work_of_separation_J_per_m2": 1.38, "shortest_distance_across_A": 2.64, "interface_dipole_eV": null, "alignment": null}, "standard_errors": {"valence_offset_eV": null, "conduction_offset_eV": null, "interface_dipole_eV": null}, "definitions": {"valence_offset_eV": "The film's valence edge less the substrate's.", "conduction_offset_eV": "The film's conduction edge less the substrate's.", "work_of_separation_J_per_m2": "The energy to part the interface into two relaxed slabs, with the film still strained.", "shortest_distance_across_A": "The shortest distance between an atom of the substrate and one of the film.", "interface_dipole_eV": "How far joining raises the film's levels against the substrate's, from where a common vacuum level puts them.", "standard_errors": "Rough allowances for tied endings, a field in a slab, charge in r²SCAN's bands or a semimetal's gap on the k-mesh. They aren't statistical, and leave out the method's own error."}, "search": ["the learned potential PET-MAD, with D3's dispersion, relaxed 30 placings, and has a work of separation of 1.51 J/m² for this one", "ScAl₃C₃(0001) is made neutral by a partly filled outer plane, and ends, before relaxing and in 2 cells of its face, in Sc, C₂ at 1.5 Å, Al₂ at 2.2 Å", "TlInSe₂ ends, before relaxing and in one cell of its face, in Tl, Se at 0.9 Å, In₂Se₂ at 2.9 Å (the cut goes through a plane of Tl₂, and leaves it partly filled, with Tl)"], "other_endings": [], "bonding": "shortest distance across 2.64 Å (Tl–C, the film's atom first); contacts within 1.17 times their covalent radii and 0.7 Å of both atoms' shortest: Se–Sc 10.3 per nm² at 2.77–3.38 Å, Tl–Sc 5.2 per nm² at 3.18–3.22 Å", "structure": {"cell_A": [[-6.685, 0.0, 0.0], [3.342, -5.789, 0.0], [0.0, 0.0, 61.44]], "symbols": "Sc C C Al Al Al C Al C Al Al C C Sc Sc C C Al Al Al C Al C Al Al C C Sc Sc C C Al Al Al C Al C Al Al C C Sc Sc C C Al Al Al C Al C Al Al C C Sc Sc C C Al Al Al C Al C Al Al C C Sc Sc C C Al Al Al C Al C Al Al C C Sc Tl Se In In Se Se Se Tl Tl Se In In Se Se Se Tl Tl Se In In Se Se Se Tl Tl Se In In Se Se Se Tl", "substrate_atoms": 84, "positions_from_the_learned_potential_A": [[-4.89, -2.82, 6.72], [0.09, -1.88, 7.76], [-1.76, -4.87, 7.97], [-1.77, -1.02, 8.37], [-3.25, -3.8, 8.61], [-0.01, -1.94, 10.48], [-1.67, -0.97, 10.48], [-1.67, -4.82, 10.53], [-3.35, -3.87, 10.58], [-1.67, -0.96, 12.54], [-3.34, -3.86, 12.54], [0.0, -1.93, 13.25], [-1.67, -4.82, 13.25], [1.67, -2.89, 14.71], [-1.67, -2.89, 14.71], [-1.67, -0.96, 16.17], [-3.34, -3.86, 16.17], [0.0, -1.93, 16.87], [-1.67, -4.82, 16.87], [-1.67, -0.96, 18.88], [0.0, -1.93, 18.88], [-3.34, -3.86, 18.88], [-1.67, -4.82, 18.88], [0.0, -1.93, 20.89], [-1.67, -4.82, 20.89], [-1.67, -0.96, 21.6], [-3.34, -3.86, 21.6], [1.67, -2.89, 23.06], [-1.67, -2.89, 23.06], [0.0, -1.93, 24.51], [-1.67, -4.82, 24.51], [-1.67, -0.96, 25.22], [-3.34, -3.86, 25.22], [0.01, -1.93, 27.33], [-1.68, -0.97, 27.23], [-1.68, -4.83, 27.18], [-3.33, -3.86, 27.26], [-1.6, -0.93, 29.22], [-3.35, -3.94, 29.34], [-0.05, -1.99, 29.74], [-1.59, -4.78, 30.02], [-1.54, -2.86, 31.19], [-3.22, -5.72, 6.72], [1.76, -4.77, 7.76], [-3.43, -1.98, 7.97], [-0.1, -3.92, 8.37], [-4.92, -0.91, 8.61], [1.66, -4.83, 10.48], [0.0, -3.86, 10.48], [-3.34, -1.93, 10.53], [-5.02, -0.97, 10.58], [0.0, -3.86, 12.54], [-5.01, -0.96, 12.54], [1.67, -4.82, 13.25], [-3.34, -1.93, 13.25], [0.0, 0.0, 14.71], [-3.34, -0.0, 14.71], [0.0, -3.86, 16.17], [-5.01, -0.96, 16.17], [1.67, -4.82, 16.87], [-3.34, -1.93, 16.87], [0.0, -3.86, 18.88], [1.67, -4.82, 18.88], [-5.01, -0.96, 18.88], [-3.34, -1.93, 18.88], [1.67, -4.82, 20.89], [-3.34, -1.93, 20.89], [0.0, -3.86, 21.6], [-5.01, -0.96, 21.6], [0.0, 0.0, 23.06], [-3.34, -0.0, 23.06], [1.67, -4.82, 24.51], [-3.34, -1.93, 24.51], [0.0, -3.86, 25.22], [-5.01, -0.96, 25.22], [1.67, -4.82, 27.35], [-0.01, -3.87, 27.18], [-3.34, -1.93, 27.22], [-5.01, -0.96, 27.27], [-0.0, -3.86, 29.14], [-5.08, -0.94, 29.35], [1.59, -4.84, 29.72], [-3.28, -1.89, 30.09], [0.11, -5.68, 31.19], [-2.78, -3.1, 54.72], [-4.44, -0.22, 54.23], [-6.1, -0.29, 52.23], [-2.79, -0.12, 52.23], [-1.17, -2.2, 52.2], [2.31, -4.0, 52.2], [-4.44, -0.21, 50.21], [0.57, -3.1, 49.33], [-2.77, -3.1, 49.32], [-1.1, -0.21, 48.46], [-2.77, -0.19, 46.45], [-6.11, -0.22, 46.45], [-4.42, -2.21, 46.45], [-1.12, -3.99, 46.45], [-1.1, -0.21, 44.45], [-2.77, -3.1, 43.58], [0.57, -3.1, 43.57], [-4.44, -0.21, 42.71], [-6.12, -0.19, 40.71], [-2.77, -0.22, 40.71], [-1.08, -2.21, 40.71], [2.22, -3.99, 40.71], [-4.44, -0.21, 38.7], [0.57, -3.1, 37.84], [-2.77, -3.1, 37.83], [-1.07, -0.11, 36.76], [-2.78, -0.47, 34.86], [-6.09, -0.34, 34.76], [-4.5, -2.36, 35.13], [-1.04, -4.42, 33.8], [-1.16, -0.71, 32.84], [1.64, -2.96, 31.71]], "relaxed_positions_A": [[-4.89, -2.82, 6.72], [0.09, -1.88, 7.76], [-1.76, -4.87, 7.97], [-1.77, -1.02, 8.37], [-3.25, -3.8, 8.61], [-0.01, -1.94, 10.48], [-1.67, -0.97, 10.48], [-1.67, -4.82, 10.53], [-3.35, -3.87, 10.58], [-1.67, -0.96, 12.54], [-3.34, -3.86, 12.54], [0.0, -1.93, 13.25], [-1.67, -4.82, 13.25], [1.67, -2.89, 14.71], [-1.67, -2.89, 14.71], [-1.67, -0.96, 16.17], [-3.34, -3.86, 16.17], [0.0, -1.93, 16.87], [-1.67, -4.82, 16.87], [-1.67, -0.96, 18.88], [0.0, -1.93, 18.88], [-3.34, -3.86, 18.88], [-1.67, -4.82, 18.88], [0.0, -1.93, 20.89], [-1.67, -4.82, 20.89], [-1.67, -0.96, 21.6], [-3.34, -3.86, 21.6], [1.67, -2.89, 23.06], [-1.67, -2.89, 23.06], [0.0, -1.93, 24.51], [-1.67, -4.82, 24.51], [-1.67, -0.96, 25.22], [-3.34, -3.86, 25.22], [0.01, -1.93, 27.3], [-1.67, -0.97, 27.22], [-1.67, -4.83, 27.16], [-3.33, -3.86, 27.27], [-1.59, -0.93, 29.22], [-3.35, -3.93, 29.34], [-0.05, -1.99, 29.78], [-1.59, -4.78, 30.06], [-1.53, -2.85, 31.2], [-3.22, -5.72, 6.72], [1.76, -4.77, 7.76], [-3.43, -1.98, 7.97], [-0.1, -3.92, 8.37], [-4.92, -0.91, 8.61], [1.66, -4.83, 10.48], [0.0, -3.86, 10.48], [-3.34, -1.93, 10.53], [-5.02, -0.97, 10.58], [0.0, -3.86, 12.54], [-5.01, -0.96, 12.54], [1.67, -4.82, 13.25], [-3.34, -1.93, 13.25], [0.0, 0.0, 14.71], [-3.34, 0.0, 14.71], [0.0, -3.86, 16.17], [-5.01, -0.96, 16.17], [1.67, -4.82, 16.87], [-3.34, -1.93, 16.87], [0.0, -3.86, 18.88], [1.67, -4.82, 18.88], [-5.01, -0.96, 18.88], [-3.34, -1.93, 18.88], [1.67, -4.82, 20.89], [-3.34, -1.93, 20.89], [0.0, -3.86, 21.6], [-5.01, -0.96, 21.6], [0.0, 0.0, 23.06], [-3.34, 0.0, 23.06], [1.67, -4.82, 24.51], [-3.34, -1.93, 24.51], [0.0, -3.86, 25.22], [-5.01, -0.96, 25.22], [1.67, -4.82, 27.33], [-0.01, -3.87, 27.17], [-3.34, -1.93, 27.2], [-5.0, -0.96, 27.27], [0.0, -3.85, 29.14], [-5.08, -0.94, 29.35], [1.59, -4.83, 29.74], [-3.28, -1.9, 30.11], [0.13, -5.68, 31.18], [-2.79, -3.11, 54.68], [-4.45, -0.23, 54.18], [-6.11, -0.31, 52.18], [-2.79, -0.14, 52.19], [-1.18, -2.21, 52.15], [2.3, -4.02, 52.15], [-4.45, -0.22, 50.17], [0.56, -3.12, 49.29], [-2.78, -3.12, 49.27], [-1.11, -0.23, 48.41], [-2.78, -0.2, 46.41], [-6.12, -0.24, 46.41], [-4.43, -2.23, 46.41], [-1.13, -4.0, 46.41], [-1.11, -0.22, 44.4], [-2.78, -3.12, 43.54], [0.56, -3.12, 43.53], [-4.45, -0.23, 42.67], [-6.12, -0.2, 40.66], [-2.78, -0.24, 40.66], [-1.08, -2.23, 40.66], [2.21, -4.0, 40.66], [-4.45, -0.22, 38.66], [0.56, -3.12, 37.79], [-2.78, -3.12, 37.78], [-1.08, -0.17, 36.82], [-2.79, -0.45, 34.88], [-6.1, -0.37, 34.82], [-4.48, -2.38, 35.13], [-1.07, -4.34, 34.04], [-1.14, -0.69, 32.88], [1.64, -2.95, 31.76]], "largest_force_eV_per_A": 0.017}, "notes_on_the_results": {"warnings": ["Alone, the slab of ScAl₃C₃ has states deep in its gap, as a face that isn't fully reconstructed does. Its bare levels, the dipole and the work may therefore be far from a real surface's, and so may the line-up where the crystals hardly bond.", "TlInSe₂'s bare levels, and so the dipole, are those of its partly filled plane, and may be far from a real surface's. So may the line-up, where the crystals hardly bond.", "The comparison with measurements had no search of the whole zone, and took every spin–orbit shift from r²SCAN, so it doesn't test how the edges of TlInSe₂ are found here."], "why_null": "Values of valence_offset_eV, conduction_offset_eV, interface_dipole_eV and alignment that aren't known to be sound are left out."}, "run_times": ["structure search with the learned potential PET-MAD and D3 (116 atoms): 178 s on 16 vCPUs (Intel Xeon).", "r²SCAN+rVV10 potentials and edges of a bulk crystal in our DFT code, 2 runs (8 to 14 atoms): 6 to 11 s each on 16 vCPUs (AMD EPYC, Intel Xeon).", "HSE06 band edges of a bulk crystal in our DFT code, 2 runs (8 to 14 atoms): 7 to 34 s each on 16 vCPUs (AMD EPYC, Intel Xeon).", "r²SCAN+rVV10 relaxation of a slab in our DFT code, 2 runs (84 to 116 atoms): 286 to 3,678 s each on 16 vCPUs (AMD EPYC, Intel Xeon).", "r²SCAN+rVV10 single point of a slab in our DFT code, 2 runs (84 to 116 atoms): 125 to 576 s each on 16 vCPUs (Intel Xeon).", "r²SCAN+rVV10 relaxation of a slab in our DFT code (32 atoms): 71 s on 16 vCPUs (Intel Xeon).", "r²SCAN+rVV10 single point of a slab in our DFT code (32 atoms): 45 s on 16 vCPUs (Intel Xeon).", "HSE06 band edges of ScAl₃C₃, at listed points and over the zone, in our DFT code (14 atoms): 14 s on 16 vCPUs (AMD EPYC).", "HSE06 band edges of TlInSe₂, at listed points and over the zone, in our DFT code (8 atoms): 14 s on 16 vCPUs (AMD EPYC).", "HSE06 band edges of TlInSe₂ over the zone, without and with spin–orbit coupling, each started from r²SCAN, in our DFT code (8 atoms): 82 s on 16 vCPUs (Intel Xeon)."]}